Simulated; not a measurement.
{"subject": "Segregation of Ag to the (11-22)[1-100] symmetric tilt boundary of Ru (hcp)", "series": ["Guests at the (11-22)[1-100] symmetric tilt boundary of Ru (hcp), in which the guest changes", "Ag at the grain boundaries of Ru (hcp), in which the boundary changes", "Ag at the (11-22)[1-100] symmetric tilt boundary of hcp metals, in which the host changes"], "method": "Plane-wave PAW r²SCAN, at a cutoff of 450 eV, with no spin–orbit coupling, zero-point energy or entropy. The periodic cell has 176 sites and one guest for every 0.95 nm² of the boundary, 10.1 Å from its images. Its size is fixed, and its second boundary, whose atoms are held, is 12.7 Å away. The learned potential PET-MAD proposed forms at the boundary from 19 starts. r²SCAN relaxed 4 of those forms, mostly the likeliest to be lowest. The perfect crystal, in a cell of 96 sites, was searched likewise. The starts had the guest both on sites and in holes, and an atom that it replaces goes to the perfect crystal. A guest beside a vacancy wasn't tried, and a large one may lie lower there. Relaxations ran to 0.015 eV/Å, looser than the program's default, on 4 k-points with a Gaussian smearing of 0.25 eV. Each energy is a single point on 25 k-points, at a smearing of 0.15 eV, with a search for lower electronic states, extrapolated to no smearing. In those the program solves a few k-points and interpolates to the rest, which isn't its default, and the search's trials take a coarser mesh. The other cells' meshes are about as dense. The other methods are such single points on r²SCAN's lowest structures, scaled to their own volume of Ru: PBEsol (360 eV, lengths × 0.9954) and RPBE (360 eV, lengths × 1.0116). Neighbours are an element's atoms up to 1.25 times as far as its nearest. A segregation energy is a form's energy less that of the guest's lowest form in the perfect crystal, so a negative one means that the boundary binds it. Whether the guest would dissolve or precipitate isn't tested.", "known_errors": "In our tests on 14 cases in metals, twice the area moved the lowest segregation energy by 0.04 eV on average (6% of the mean size, and at most 0.20 eV), and the change in the work of separation by 0.05 eV on average (5% of the mean size, and at most 0.39 eV). Harder searches on other potentials found a form over 0.05 eV lower, in the bulk or at the boundary, in none of 40 random cases, and on the faces in 1 of 40.", "lab_check": "This sort missed its lab check, of segregation energies in metals. Differences between guests' enthalpies in one metal were off by 0.43 eV, or 139% of their measured size. The median of three of our higher-energy boundaries stood for a polycrystal. Ours is the lowest site's energy at 0 K, while a measurement is made hot, and averages over many sites.", "clean_boundary": {"method": "r²SCAN", "crystal": "hcp", "disorientation_deg": 64.8, "energy_J_m2": 0.768, "excess_volume_A": 0.13, "work_of_separation_J_m2": 6.07, "roomiest_hole_radius_A": 2.03, "roomiest_hole_radius_in_the_bulk_A": 1.89, "repeat_in_coincidence_cells": 1, "found_by": "A search of 2,347 trials on interatomic potentials, ranked by the learned PET-MAD, varied the grains' slide, the boundary's number of atoms and its repeat, at the crystal's composition. r²SCAN relaxed the lowest candidates, and this is the lowest of those that ended soundly, or the simplest that ties with it."}, "in_the_perfect_crystal": [{"form": "in place of Ru", "r²SCAN": {"site_without_the_guest": {"neighbours": "12 Ru at a mean 2.67 Å", "Voronoi_volume_A3": 13.5}, "guest_to_neighbours_A": {"Ru": [2.69, 2.69, 2.69, 2.7, 2.7, 2.7, 2.74, 2.74, 2.74, 2.74, 2.74, 2.74]}, "guest_Voronoi_volume_A3": 14.2, "largest_move_of_the_host_A": 0.06, "guest_Bader_charge_e": -0.12}}], "at_the_boundary": [{"form": "in place of Ru, on the plane (the roomiest site)", "such_places_per_nm2": 8.46, "r²SCAN": {"site_without_the_guest": {"neighbours": "12 Ru at a mean 2.71 Å", "Voronoi_volume_A3": 14.2}, "guest_to_neighbours_A": {"Ru": [2.67, 2.74, 2.74, 2.74, 2.76, 2.76, 2.76, 2.76, 2.78, 2.78, 2.79, 2.79]}, "guest_Voronoi_volume_A3": 15.0, "largest_move_of_the_host_A": 0.07, "guest_Bader_charge_e": -0.11}}, {"form": "in place of Ru, 1.2 Å from the plane", "such_places_per_nm2": 16.92, "r²SCAN": {"site_without_the_guest": {"neighbours": "11 Ru at a mean 2.66 Å", "Voronoi_volume_A3": 13.8}, "guest_to_neighbours_A": {"Ru": [2.58, 2.67, 2.68, 2.69, 2.7, 2.72, 2.72, 2.73, 2.73, 2.77, 2.81]}, "guest_Voronoi_volume_A3": 14.7, "largest_move_of_the_host_A": 0.08, "guest_Bader_charge_e": -0.12}}, {"form": "in place of Ru, 2.3 Å from the plane", "such_places_per_nm2": 16.92, "r²SCAN": {"site_without_the_guest": {"neighbours": "12 Ru at a mean 2.68 Å", "Voronoi_volume_A3": 13.6}, "guest_to_neighbours_A": {"Ru": [2.69, 2.7, 2.7, 2.71, 2.72, 2.72, 2.73, 2.75, 2.75, 2.76, 2.77, 2.78]}, "guest_Voronoi_volume_A3": 14.4, "largest_move_of_the_host_A": 0.09, "guest_Bader_charge_e": -0.12}}, {"form": "in place of Ru, 3.5 Å from the plane (the tightest site)", "such_places_per_nm2": 16.92, "r²SCAN": {"site_without_the_guest": {"neighbours": "12 Ru at a mean 2.67 Å", "Voronoi_volume_A3": 13.4}, "guest_to_neighbours_A": {"Ru": [2.68, 2.68, 2.69, 2.7, 2.7, 2.71, 2.71, 2.72, 2.73, 2.74, 2.76, 2.77]}, "guest_Voronoi_volume_A3": 14.2, "largest_move_of_the_host_A": 0.07, "guest_Bader_charge_e": -0.12}}], "cohesion": {"method": "The cell is parted at the weakest cut that was found for the clean boundary (others may be as weak) by 13 Å of vacuum, with a dipole correction, and relaxed. The change in the work of separation is the guest's energy on the faces less that in its lowest form at the boundary (Rice and Wang's measure), so a positive one strengthens it and a negative one embrittles it. This is ideal brittle parting, with no plasticity, and it matters only as far as the guest gathers there. r²SCAN relaxed 3 of the potential's forms on the faces.", "lab_check": "This sort passed its lab check, of the sign of a guest's effect on cohesion in metals. Most of those measurements are loose, and the size of the change is unchecked.", "doubts": ["Some of these results are doubtful; see the notes after them."], "with_the_guest_in_its_lowest_form_on_or_just_under_either_face": {"form": "added, 1.4 Å beyond the outermost plane of a face", "r²SCAN": {"guest_to_neighbours_A": {"Ru": [2.76, 2.77, 2.8, 2.84, 2.85]}, "largest_move_of_the_host_A": 0.04, "guest_Bader_charge_e": -0.03, "change_in_work_function_eV": -0.15, "segregation_energy_eV": -2.38}, "change_in_work_of_separation_eV_per_guest": {"r²SCAN": -1.91, "PBEsol": -1.86, "RPBE": -1.98}, "at_this_coverage": {"r²SCAN": {"J_m2": -0.32, "percent_of_the_clean_work": -5.3}}, "agreement": "The methods agree on the sign. In r²SCAN, PBEsol and RPBE it lowers the work of separation of the boundary. They span 0.12 eV, or 6% of the largest."}, "with_the_guest_left_where_that_cut_finds_it": {"form": "in place of Ru, 0.3 Å beyond the outermost plane of a face", "r²SCAN": {"site_without_the_guest": {"neighbours": "7 Ru at a mean 2.61 Å"}, "guest_off_that_site_A": 0.36, "guest_to_neighbours_A": {"Ru": [2.73, 2.78, 2.78, 2.8, 2.85, 2.86, 2.86]}, "largest_move_of_the_host_A": 0.13, "guest_Bader_charge_e": -0.09, "change_in_work_function_eV": -0.03, "segregation_energy_eV": -2.17}, "change_in_work_of_separation_eV_per_guest": {"r²SCAN": -1.7, "PBEsol": -1.69, "RPBE": -1.7}, "at_this_coverage": {"r²SCAN": {"J_m2": -0.29, "percent_of_the_clean_work": -4.7}}, "agreement": "The methods agree on the sign. In r²SCAN, PBEsol and RPBE it lowers the work of this parting, which isn't the easiest. They span 0.01 eV, or 1% of the largest."}, "notes_on_the_results": {"doubts": ["In r²SCAN, on the faces, the cell without the guest is magnetic, which may be an artefact."]}}, "structure": {"about": "The lowest form at the boundary, relaxed in r²SCAN, in Å, from the guest outwards. The boundary is normal to z.", "cell": [[9.367, 5.048, 0.0], [0.0, 10.095, 0.0], [0.0, 0.0, 25.381]], "atoms": "Ag 0.00 0.00 0.00; Ru -0.85 -2.53 0.00; Ru 1.55 1.88 1.26; Ru 1.54 1.88 -1.26; Ru -0.82 2.62 0.00; Ru -0.01 -1.41 2.37; Ru -0.01 -1.41 -2.37; Ru -0.83 1.17 -2.36; Ru -0.83 1.17 2.36; Ru 2.38 -0.68 -1.27; Ru 2.38 -0.68 1.27; Ru -2.39 -0.69 1.25; Ru -2.39 -0.69 -1.25; Ru 1.52 -3.20 1.25; Ru 1.52 -3.20 -1.25; Ru 1.53 0.42 3.50; Ru 1.53 0.42 -3.50; Ru -3.15 1.85 1.25; Ru -3.15 1.85 -1.25; Ru -0.01 3.65 2.32; Ru -0.01 3.66 -2.32; Ru 3.87 -2.47 0.00; Ru -0.82 -3.92 -2.33; Ru -0.82 -3.92 2.33; Ru 3.87 1.15 -2.33; Ru 3.88 2.58 0.00; Ru 3.87 1.15 2.33; Ru -3.16 -3.21 1.25; Ru -3.16 -3.21 -1.25; Ru 2.32 -2.10 3.51; Ru 2.32 -2.10 -3.51; Ru -0.81 -0.30 4.63; Ru -0.81 -0.30 -4.63; Ru -2.36 -2.10 3.51; Ru -2.36 -2.10 -3.51; Ru -3.15 0.42 -3.51; Ru -3.15 0.42 3.51; Ru -0.01 -5.00 0.00; Ru 2.33 4.38 -1.26; Ru 2.34 4.38 1.25; Ru 2.32 2.94 3.51; Ru 2.32 2.94 -3.51; Ru -0.02 2.22 4.63; Ru -0.02 2.22 -4.64; Ru -2.36 2.94 3.52; Ru -2.36 2.94 -3.52; Ru 4.67 -1.38 -2.32; Ru 4.67 -1.38 2.32; Ru -4.68 -1.38 2.33; Ru -4.68 -1.38 -2.33; Ru -0.03 -2.82 4.62; Ru -0.03 -2.82 -4.62; Ru 3.88 -0.30 4.63; Ru 3.88 -0.30 -4.63; Ru 1.53 -1.03 5.79; Ru 1.54 -1.04 -5.79; Ru -2.35 -5.72 1.25; Ru -2.36 -5.72 -1.26; Ru 2.32 1.49 5.78; Ru 2.32 1.48 -5.78; Ru -2.37 1.49 5.79; Ru -2.37 1.48 -5.79; Ru -3.15 -4.64 -3.51; Ru -3.15 -4.64 3.51; Ru 1.53 5.46 3.51; Ru 1.53 5.46 -3.51; Ru -3.15 -1.04 5.79; Ru -3.15 -1.04 -5.79; Ru -4.68 -4.99 0.00; Ru 4.67 5.11 0.00; Ru 4.66 2.22 -4.63; Ru 4.66 2.22 4.63; Ru -0.02 0.77 6.91; Ru -0.02 0.77 -6.91; Ru -0.80 -5.35 4.63; Ru -0.80 -5.35 -4.63; Ru -0.81 -1.75 6.91; Ru -0.81 -1.75 -6.91; Ru 2.32 -3.56 5.79; Ru 2.32 -3.56 -5.79; Ru -2.37 -3.56 5.79; Ru -2.37 -3.56 -5.79; Ru 1.53 4.01 5.79; Ru 1.53 4.01 -5.79; Ru 3.86 6.19 -2.32; Ru 3.86 6.19 2.33; Ru 3.88 4.75 4.62; Ru 3.88 4.75 -4.63; Ru -0.81 3.30 6.91; Ru -0.81 3.30 -6.91; Ru 3.88 -1.75 6.91; Ru 3.88 -1.75 -6.91; Ru -0.02 -4.27 6.92; Ru -0.02 -4.27 -6.92; Ru 4.66 0.77 6.91; Ru 4.66 0.77 -6.91; Ru 2.32 0.03 8.07; Ru 2.31 0.03 -8.07; Ru -2.37 0.03 8.07; Ru -2.37 0.03 -8.07; Ru 1.54 -2.49 8.07; Ru 3.88 3.30 6.91; Ru 1.54 -2.49 -8.07; Ru 3.88 3.30 -6.91; Ru 1.54 2.56 8.07; Ru 1.54 2.56 -8.07; Ru -3.15 -6.08 5.79; Ru -3.15 -6.09 -5.79; Ru -3.15 -2.49 -8.07; Ru -3.15 -2.49 8.07; Ru -3.15 2.56 8.07; Ru -3.15 2.56 -8.07; Ru -0.02 -0.68 9.19; Ru -0.02 -0.69 -9.19; Ru -0.81 1.84 9.19; Ru -0.81 1.84 -9.19; Ru -0.81 -3.21 9.19; Ru -0.81 -3.21 -9.19; Ru -2.37 -5.01 8.07; Ru -2.37 -5.01 -8.07; Ru 4.66 7.27 -4.63; Ru 4.66 7.27 4.63; Ru 2.31 5.08 -8.07; Ru 2.32 5.08 8.07; Ru 3.87 1.84 9.18; Ru 3.87 1.84 -9.19; Ru 4.66 5.82 6.91; Ru 4.66 5.82 -6.91; Ru -0.02 4.36 9.19; Ru -0.02 4.36 -9.19; Ru 4.66 -0.68 9.19; Ru 4.66 -0.68 -9.19; Ru 1.52 1.12 10.37; Ru 1.52 1.12 -10.37; Ru 2.33 -1.40 10.37; Ru 2.33 -1.41 -10.37; Ru -2.35 -1.41 10.37; Ru -2.35 -1.41 -10.37; Ru -3.17 1.12 10.37; Ru -3.17 1.12 -10.37; Ru 4.66 4.36 9.19; Ru 4.66 4.36 -9.19; Ru 1.52 -3.93 10.37; Ru 1.52 -3.93 -10.37; Ru 2.33 3.64 10.37; Ru 2.33 3.64 -10.37; Ru -2.35 3.64 10.37; Ru -2.35 3.64 -10.37; Ru -0.82 0.41 11.44; Ru -0.82 0.41 -11.44; Ru -3.17 -3.93 10.37; Ru -3.17 -3.93 -10.37; Ru -0.01 -2.12 11.44; Ru -0.01 -2.12 -11.44; Ru -0.01 2.93 11.44; Ru -0.01 2.93 -11.44; Ru 3.86 0.41 11.44; Ru 3.86 0.41 -11.44; Ru 3.87 6.89 9.18; Ru 3.87 6.89 -9.19; Ru -0.82 -4.64 11.44; Ru -0.82 -4.64 -11.44; Ru 4.67 -2.12 11.44; Ru 4.67 -2.12 -11.44; Ru 4.67 2.93 11.44; Ru 4.67 2.93 -11.44; Ru 1.52 -0.33 12.69; Ru -3.17 -0.32 12.69; Ru 2.33 2.20 12.69; Ru -2.35 2.20 12.69; Ru 2.33 -2.85 12.69; Ru -2.35 -2.85 12.69; Ru 3.86 5.46 11.44; Ru 3.86 5.46 -11.44; Ru 1.52 4.72 12.69; Ru -3.17 -5.37 12.69"}, "run_times": ["relaxations with the learned potential PET-MAD, which propose the guest's sites, 3 runs (96 to 176 atoms): 146 to 204 s each on 16 vCPUs (AMD EPYC, Intel Xeon).", "r²SCAN relaxation, 5 runs (96 to 176 atoms): 79 to 598 s each on 8 vCPUs (AMD EPYC).", "r²SCAN single point, with a search for lower electronic states, in the DFT code, 2 runs (96 atoms): 659 to 938 s each on 8 vCPUs (AMD EPYC).", "PBEsol stresses of the perfect crystal, for its lattice, in the DFT code (2 atoms): 13 s on 16 vCPUs (AMD EPYC).", "PBEsol single point, with a search for lower electronic states, in the DFT code, 2 runs (96 atoms): 295 to 612 s each on 8 vCPUs (AMD EPYC).", "RPBE stresses of the perfect crystal, for its lattice, in the DFT code (2 atoms): 13 s on 16 vCPUs (AMD EPYC).", "RPBE single point, with a search for lower electronic states, in the DFT code, 2 runs (96 atoms): 255 to 512 s each on 8 vCPUs (AMD EPYC).", "r²SCAN relaxation, 5 runs (176 atoms): 184 to 341 s each on 16 vCPUs (AMD EPYC, Intel Xeon).", "r²SCAN single point, with a search for lower electronic states, in the DFT code, 2 runs (176 atoms): 58 to 324 s each on one H200.", "r²SCAN single point, with a search for lower electronic states, in the DFT code, 4 runs (176 atoms): 3,141 to 4,473 s each on 16 vCPUs (Intel Xeon).", "PBEsol single point, with a search for lower electronic states, in the DFT code (176 atoms): 781 s on 16 vCPUs (Intel Xeon).", "PBEsol single point, with a search for lower electronic states, in the DFT code, 2 runs (176 atoms): 25 to 26 s each on one H200.", "RPBE single point, with a search for lower electronic states, in the DFT code (176 atoms): 878 s on 16 vCPUs (Intel Xeon).", "RPBE single point, with a search for lower electronic states, in the DFT code, 2 runs (176 atoms): 29 to 32 s each on one H200.", "r²SCAN relaxation, in which at least one calculation stopped for want of memory, 4 runs: 288 to 6,308 s each on 16 vCPUs (AMD EPYC, Intel Xeon).", "r²SCAN relaxation (176 atoms): 170 s on one H200.", "r²SCAN relaxation, 4 runs (176 to 177 atoms): 157 to 239 s each on one H100.", "r²SCAN single point, with a search for lower electronic states, in the DFT code, 2 runs (176 to 177 atoms): 115 to 118 s each on one H100.", "PBEsol single point, with a search for lower electronic states, in the DFT code, 2 runs (176 to 177 atoms): 29 to 38 s each on one H100.", "RPBE single point, with a search for lower electronic states, in the DFT code, 2 runs (176 to 177 atoms): 31 to 43 s each on one H100."]}